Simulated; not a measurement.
{"formula": "SnGe2O4", "space_group": "P4_2/mbc", "property": "phonon spectrum", "method": {"name": "harmonic phonons by finite displacements in r²SCAN", "program": "The DFT code for the forces and phonopy 4.13 for the interpolation, with our own scripts for the force constants and sums", "known_error": "In our tests of r²SCAN on insulators without moments, the highest optical frequency at Γ, without any longitudinal shift, was typically 1.3% from the measured one (91 crystals) and the entropy at 298 K 1.2% (62), with nine in ten within about 6 and 4%, but one soft polar mode was 30% too low."}, "notes": ["The force constants are from frozen waves at 6 distinct wavevectors, on a superlattice that is at least 12 Å across.", "The LO–TO splitting is from Born charges and ε∞ found by perturbation theory with r²SCAN.", "The sums over the modes are given whether or not the crystal survives to each temperature, and leave out anharmonicity and thermal expansion.", "An instability between the calculated wavevectors could be missed, as could a weak one to a uniform strain.", "The Debye temperature is that of a Debye spectrum with the same mean frequency, and can lie far from the usual one, which rests on the sound waves.", "The dispersion's lines are in the reciprocal axes of the conventional cell, and run from Γ up to the wave that doubles the primitive cell. A point with * is interpolated, which is least sure for the lowest branches, and can make a real mode imaginary. At ζ = 0 the longitudinal modes have their shift for that direction.", "The values leave out spin–orbit coupling.", "The remaining notes are on the crystal's structure and ground state.", "The gap in r²SCAN is typically 20 to 30% too narrow, by our tests."], "values": {"has_imaginary_modes": false, "highest_frequency_cm-1": 657, "optical_frequencies_at_gamma_cm-1": [75, 75, 76, 90, 100, 100, 101, 103, 103, 120, 122, 122, 122, 140, 145, 145, 157, 160, 161, 166, 166, 189, 189, 198, 201, 204, 204, 205, 206, 212, 223, 226, 238, 238, 246, 246, 246, 291, 291, 299, 303, 337, 338, 338, 339, 340, 340, 344, 348, 351, 351, 351, 364, 410, 436, 436, 443, 443, 451, 467, 482, 482, 491, 491, 493, 498, 498, 523, 539, 539, 552, 559, 559, 581, 581, 587, 592, 609, 632, 645, 657], "frequencies_at_zone_boundary_cm-1": {"M": [27, 27, 51, 51, 72, 72, 85, 85, 92, 92, 109, 109, 115, 115, 142, 142, 145, 145, 151, 151, 159, 159, 160, 160, 188, 188, 201, 201, 204, 204, 206, 206, 217, 217, 236, 236, 239, 239, 247, 247, 297, 297, 313, 313, 322, 322, 329, 329, 340, 340, 341, 341, 355, 355, 376, 376, 437, 437, 439, 439, 442, 442, 487, 487, 491, 491, 495, 495, 499, 499, 532, 532, 559, 559, 564, 564, 597, 597, 601, 601, 625, 625, 652, 652], "X": [50, 50, 63, 63, 75, 75, 82, 82, 99, 99, 107, 107, 118, 118, 119, 119, 131, 131, 152, 152, 164, 164, 168, 168, 181, 181, 202, 202, 206, 206, 210, 210, 222, 222, 235, 235, 236, 236, 250, 250, 292, 292, 318, 318, 320, 320, 338, 338, 343, 343, 348, 348, 360, 360, 364, 364, 433, 433, 436, 436, 443, 443, 472, 472, 495, 495, 499, 499, 508, 508, 541, 541, 556, 556, 567, 567, 580, 580, 602, 602, 629, 629, 652, 652], "Z": [66, 66, 69, 69, 97, 97, 97, 97, 104, 104, 111, 111, 113, 113, 123, 123, 142, 142, 146, 146, 170, 170, 173, 173, 196, 196, 197, 197, 203, 203, 218, 218, 221, 221, 228, 228, 249, 249, 272, 272, 277, 277, 280, 280, 308, 308, 311, 311, 336, 336, 337, 337, 420, 420, 423, 423, 426, 426, 446, 446, 462, 462, 468, 468, 495, 495, 508, 508, 509, 509, 522, 522, 547, 547, 569, 569, 602, 602, 602, 602, 620, 620, 637, 637], "R": [71, 71, 74, 74, 80, 80, 91, 91, 105, 105, 112, 112, 117, 117, 118, 118, 153, 153, 154, 154, 179, 179, 181, 181, 186, 186, 191, 191, 204, 204, 206, 206, 221, 221, 224, 224, 259, 259, 264, 264, 277, 277, 280, 280, 306, 306, 320, 320, 331, 331, 334, 334, 420, 420, 423, 423, 426, 426, 433, 433, 458, 458, 473, 473, 500, 500, 510, 510, 513, 513, 513, 513, 552, 552, 576, 576, 592, 592, 604, 604, 629, 629, 629, 629], "A": [77, 77, 77, 77, 88, 88, 88, 88, 95, 95, 95, 95, 132, 132, 132, 132, 148, 148, 148, 148, 176, 176, 176, 176, 184, 184, 184, 184, 214, 214, 214, 214, 221, 221, 221, 221, 268, 268, 268, 268, 272, 272, 272, 272, 319, 319, 319, 319, 325, 325, 325, 325, 424, 424, 424, 424, 428, 428, 428, 428, 467, 467, 467, 467, 487, 487, 487, 487, 518, 518, 518, 518, 585, 585, 585, 585, 588, 588, 588, 588, 628, 628, 628, 628]}, "dispersion_cm-1": {"(ζ, 0, 0)": {"ζ = 0": [0, 0, 0, 75, 75, 76, 89, 100, 100, 101, 103, 108, 120, 122, 122, 123, 140, 145, 145, 157, 160, 161, 166, 167, 189, 189, 198, 201, 204, 204, 205, 206, 212, 223, 226, 238, 238, 246, 246, 261, 291, 295, 299, 303, 337, 338, 338, 339, 340, 344, 348, 351, 351, 351, 364, 376, 410, 436, 438, 443, 443, 451, 467, 482, 491, 491, 493, 498, 498, 523, 538, 539, 552, 559, 559, 577, 581, 587, 592, 609, 628, 632, 645, 657], "ζ = 1/4*": [26, 34, 40, 69, 75, 77, 85, 98, 103, 103, 105, 108, 108, 119, 120, 124, 138, 139, 144, 158, 162, 164, 164, 168, 184, 184, 201, 202, 204, 205, 209, 211, 213, 225, 228, 237, 237, 242, 246, 257, 292, 293, 306, 308, 330, 333, 337, 338, 340, 346, 347, 350, 354, 358, 363, 371, 417, 435, 437, 443, 443, 454, 459, 480, 493, 494, 497, 497, 501, 517, 538, 540, 557, 558, 558, 573, 579, 585, 596, 607, 628, 632, 648, 656], "ζ = 1/2": [50, 50, 63, 63, 75, 75, 82, 82, 99, 99, 107, 107, 118, 118, 119, 119, 131, 131, 152, 152, 164, 164, 168, 168, 181, 181, 202, 202, 206, 206, 210, 210, 222, 222, 235, 235, 236, 236, 250, 250, 292, 292, 318, 318, 320, 320, 338, 338, 343, 343, 348, 348, 360, 360, 364, 364, 433, 433, 436, 436, 443, 443, 472, 472, 495, 495, 499, 499, 508, 508, 541, 541, 556, 556, 567, 567, 580, 580, 602, 602, 629, 629, 652, 652]}, "(ζ, ζ, 0)": {"ζ = 0": [0, 0, 0, 75, 75, 76, 89, 100, 100, 101, 103, 108, 120, 122, 122, 123, 140, 145, 145, 157, 160, 161, 166, 167, 189, 189, 198, 201, 204, 204, 205, 206, 212, 223, 226, 238, 238, 246, 246, 261, 291, 295, 299, 303, 337, 338, 338, 339, 340, 344, 348, 351, 351, 351, 364, 376, 410, 436, 438, 443, 443, 451, 467, 482, 491, 491, 493, 498, 498, 523, 538, 539, 552, 559, 559, 577, 581, 587, 592, 609, 628, 632, 645, 657], "ζ = 1/4*": [15, 34, 64, 67, 77, 78, 78, 79, 97, 103, 106, 109, 116, 119, 126, 126, 130, 145, 147, 156, 158, 162, 165, 167, 182, 187, 200, 202, 203, 205, 210, 210, 213, 227, 229, 236, 238, 241, 249, 252, 292, 294, 307, 310, 325, 333, 337, 339, 340, 341, 345, 347, 350, 353, 366, 377, 422, 436, 437, 443, 443, 450, 469, 480, 491, 494, 497, 497, 499, 513, 535, 547, 556, 557, 559, 563, 587, 593, 597, 605, 625, 630, 649, 655], "ζ = 1/2": [27, 27, 51, 51, 72, 72, 85, 85, 92, 92, 109, 109, 115, 115, 142, 142, 145, 145, 151, 151, 159, 159, 160, 160, 188, 188, 201, 201, 204, 204, 206, 206, 217, 217, 236, 236, 239, 239, 247, 247, 297, 297, 313, 313, 322, 322, 329, 329, 340, 340, 341, 341, 355, 355, 376, 376, 437, 437, 439, 439, 442, 442, 487, 487, 491, 491, 495, 495, 499, 499, 532, 532, 559, 559, 564, 564, 597, 597, 601, 601, 625, 625, 652, 652]}, "(0, 0, ζ)": {"ζ = 0": [0, 0, 0, 75, 75, 76, 89, 100, 100, 101, 103, 103, 122, 122, 122, 124, 140, 145, 145, 157, 160, 161, 166, 166, 189, 189, 198, 201, 204, 204, 205, 206, 221, 223, 226, 238, 238, 246, 246, 246, 291, 291, 299, 303, 337, 338, 338, 339, 340, 340, 344, 351, 351, 351, 364, 410, 436, 436, 443, 443, 451, 457, 467, 482, 482, 491, 491, 498, 498, 523, 539, 539, 552, 559, 559, 581, 581, 587, 592, 609, 614, 632, 645, 657], "ζ = 1/4*": [35, 35, 75, 78, 78, 83, 98, 98, 103, 106, 106, 116, 116, 118, 129, 131, 131, 141, 142, 155, 155, 168, 170, 170, 188, 193, 193, 194, 196, 204, 212, 212, 221, 233, 234, 234, 242, 247, 247, 247, 287, 287, 297, 300, 317, 317, 324, 330, 331, 339, 339, 342, 388, 388, 395, 417, 433, 433, 442, 459, 463, 463, 476, 477, 477, 481, 486, 500, 500, 521, 536, 536, 552, 552, 575, 576, 576, 592, 602, 611, 612, 629, 638, 651], "ζ = 1/2": [66, 66, 69, 69, 97, 97, 97, 97, 104, 104, 111, 111, 113, 113, 123, 123, 142, 142, 146, 146, 170, 170, 173, 173, 196, 196, 197, 197, 203, 203, 218, 218, 221, 221, 228, 228, 249, 249, 272, 272, 277, 277, 280, 280, 308, 308, 311, 311, 336, 336, 337, 337, 420, 420, 423, 423, 426, 426, 446, 446, 462, 462, 468, 468, 495, 495, 508, 508, 509, 509, 522, 522, 547, 547, 569, 569, 602, 602, 602, 602, 620, 620, 637, 637]}}, "density_of_states": {"bin_width_cm-1": 40, "percent_of_modes": [1, 5, 10, 9, 9, 10, 5, 6, 8, 2, 6, 5, 7, 4, 5, 5, 2]}, "mean_frequency_cm-1": 315, "mean_frequency_by_element_cm-1": {"Sn": 209, "Ge": 175, "O": 411}, "debye_temperature_of_the_mean_frequency_K": 604, "widest_gap_cm-1": 0, "zero_point_energy_meV_per_atom": 58.6, "vibrational_free_energy_meV_per_atom": {"50 K": 58, "100 K": 56, "200 K": 45, "298 K": 26, "600 K": -69, "1000 K": -253}, "vibrational_entropy_J_per_K_mol_atoms": {"50 K": 1.8, "100 K": 6.0, "200 K": 14.9, "298 K": 22.2, "600 K": 37.6, "1000 K": 49.9}, "isochoric_heat_capacity_J_per_K_mol_atoms": {"50 K": 3.7, "100 K": 9.1, "200 K": 16.4, "298 K": 20.1, "600 K": 23.5, "1000 K": 24.4}, "isochoric_specific_heat_at_298_K_J_per_g_K": 0.428, "mean_on_site_force_constant_N_per_m": {"Sn": 432, "Ge": 170, "O": 182}, "rms_displacement_along_one_axis_at_298_K_Å": {"Sn": 0.075, "Ge": 0.09, "O": 0.095}, "rms_displacement_along_one_axis_at_0_K_Å": {"Sn": 0.032, "Ge": 0.042, "O": 0.058}, "rms_displacement_by_axis_at_298_K_Å": {"Sn": {"c": 0.058, "perpendicular to c": 0.082}, "Ge": {"c": 0.094, "perpendicular to c": 0.089}, "O": {"c": 0.082, "perpendicular to c": 0.101}}}, "structure": {"cell": {"a": 8.339, "c": 6.073}, "sites": [["Sn", "4d", 0, 0.5, 0.25], ["Ge", "8h", 0.1585, 0.1711, 0], ["O", "8g", 0.3236, 0.8236, 0.25], ["O", "8h", 0.1082, 0.6269, 0]], "relaxed_in": "r²SCAN", "starting_structure": "a guess, made by putting other elements into another crystal's structure, and relaxing or resizing it with learned potentials"}, "ground_state": {"method": "r²SCAN", "program": "dft", "energy_above_hull_meV_per_atom": 142, "magnetic_order": "none"}, "notes_on_the_results": {"notes": ["The optical frequencies at Γ are without the shift of the longitudinal modes, which takes none above the highest.", "The zone's boundary is listed only where a wave doubles the cell. The softest mode there has 46% of its kinetic energy on Sn, 36% on Ge and 17% on O, and moves the atoms mostly perpendicular to c. Sn moves furthest.", "The spectrum has no gap wider than 6 cm⁻¹."]}, "run_times": {"this_property": ["r²SCAN single point (28 atoms, 64 k-points): 37 s on 4 vCPUs (AMD EPYC).", "r²SCAN single point, 57 runs: from 19 s (28 atoms, 64 k-points) to 2.2 min (56 atoms, 32 k-points) on 16 vCPUs (AMD EPYC), summing to 46 min.", "r²SCAN DFPT permittivity and Born charges with their ground state (28 atoms, 54 k-points, further k-points of its own for the field's response): 47 s on 16 vCPUs (AMD EPYC).", "phonopy, phonon spectrum and thermal properties from given force constants (28 atoms): 4 s on 4 vCPUs (AMD EPYC).", "phonopy, phonon density of states from given force constants (28 atoms): 2 s on 4 vCPUs (AMD EPYC).", "phonopy, phonon dispersion from given force constants (28 atoms): 3 s on 4 vCPUs (AMD EPYC).", "Together these used 13 vCPU-hours."]}}